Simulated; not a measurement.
{"formula": "Ca13Ga14", "space_group": "C2/m", "property": "orbital make-up of the electronic states", "method": {"name": "r²SCAN, with Löwdin's projections of the states", "program": "our DFT code", "known_error": "In our tests on 61 crystals, our DFT code and VASP agreed within 0.05 eV on a centre and 1 point on a share nine times in ten, but another choice of orbitals often changes a share by 10 to 60% of itself, and typically moves a centre by 0.1 eV, or by 0.3 for an early metal's d and 0.7 for a metal's p."}, "notes": ["Our DFT code projects the states on free atoms' orbitals, made orthogonal by Löwdin's method, and our own script averages over energy, so counts and shares are approximate.", "A shell's centre is the mean energy of the middle 80% of its filled states, over all its element's atoms, and its marks are the means around their 10% and 90% points. Its count includes its share of the bonds, so a formally empty shell has one too.", "Energies are from the Fermi level, and states are counted down to −17 eV. A shell may have gaps between its marks, so its centre is a mean and needn't be a level. Weight in a distant band can pull a mark far out, and the centre too.", "Densities of states are of both spins, and are converged to about 5%, except beside narrow peaks and in dips. Those at the Fermi level are averaged over about 0.1 eV, so beside a steep edge they take in its tail.", "The rest of the states lies in shells that aren't named, such as most elements' outer s, or in no orbital, as between the atoms. Most metals' empty p shells aren't projected on, so their neighbours' counts and shares take in part of that weight.", "The empty d shell of Ca is projected on for the shares, and not for the counts.", "The d shell of Ca is wide enough to take in part of the neighbours' states, so its weight at the Fermi level can be too high."], "values": {"filled_shells": {"Ga 4s": {"electrons_per_atom": 1.3, "centre_eV": -6.0, "lower_mark_eV": -8.6, "upper_mark_eV": -2.4}, "Ga 4p": {"electrons_per_atom": 2.8, "centre_eV": -2.02, "lower_mark_eV": -6.1, "upper_mark_eV": -0.4}}, "states_at_the_fermi_level_per_eV_per_atom": 0.4, "mean_states_per_eV_per_atom_in_ranges_from_the_fermi_level": {"−1.5 to 0 eV": 0.58, "−0.3 to 0 eV": 0.56, "0 to 0.3 eV": 0.28, "0 to 1.5 eV": 0.46}, "shares_at_the_fermi_level_percent": {"Ga 4p": 52, "Ca 3d": 40, "Ga 4s": 3, "the rest": 5}, "states_at_the_fermi_level_per_eV_per_atom_of_its_element": {"Ca 3d": 0.33, "Ga 4s": 0.02, "Ga 4p": 0.4}}, "structure": {"cell": {"a": 15.115, "b": 9.53, "c": 9.479, "beta": 108.72}, "sites": [["Ca", "2a", 0, 0, 0], ["Ca", "4i", 0.193, 0, 0.5836], ["Ca", "4i", 0.4949, 0, 0.2943], ["Ca", "8j", 0.1407, 0.2193, 0.2752], ["Ca", "8j", 0.1466, 0.204, 0.8659], ["Ga", "4g", 0, 0.3483, 0], ["Ga", "4h", 0, 0.2221, 0.5], ["Ga", "4i", 0.0015, 0, 0.667], ["Ga", "4i", 0.2563, 0, 0.1499], ["Ga", "4i", 0.3404, 0, 0.9263], ["Ga", "8j", 0.1572, 0.3656, 0.5812]], "relaxed_in": "r²SCAN", "starting_structure": "a guess, made by putting other elements into another crystal's structure, and relaxing or resizing it with learned potentials"}, "ground_state": {"method": "r²SCAN", "program": "our DFT code", "energy_above_hull_meV_per_atom": 22, "magnetic_order": "none"}, "notes_on_the_results": {"notes": ["Within 1.5 eV of the Fermi level the density of states, per eV and atom and averaged over about 0.1 eV, is highest (0.80) at the upper end of that range. Within 1.5 eV of the Fermi level it is lowest (0.21) at +0.55 eV."]}, "run_times": {"this_property": ["Our DFT code, r²SCAN single point with density of states, 2 runs (27 atoms, 100 k-points, 648-point k-mesh for the density of states): 4.5 to 6.3 min each on 16 vCPUs (Intel Xeon).", "Of these, the runs added for the analysis of the shells (methods run: r²SCAN) used 72 vCPU-minutes.", "Of these, the runs added for the analysis of the Fermi level (methods run: r²SCAN) used 1.7 vCPU-hours.", "A calculation may also rest on runs that weren't added for it."]}}